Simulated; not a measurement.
{"formula": "Zr2VB6", "space_group": "P6/mmm", "property": "plasma frequency and Fermi velocity", "method": {"name": "r²SCAN", "program": "The DFT code and BoltzTraP2 26.3.1", "known_error": "In our tests on 28 metals, its plasma frequencies missed the measured ones by 13% in the median and were mostly too high, most of all in the magnets Fe and FeSn, at 1.7 and 2.6 times the measured."}, "notes": ["BoltzTraP2 interpolated the bands from 5211 irreducible k-points. The sums over the Fermi surface are at 300 K, without spin–orbit coupling, averaged over magnetic domains. The plasma frequency is Drude's, unscreened. All electrons are taken to have one mean free path λ, which isn't calculated. Correlations that make electrons heavier are left out.", "These are the figures of the magnetic order that is given, and can change much with that order.", "The remaining notes are on the crystal's structure and ground state.", "r²SCAN can give a metal moments that are too large, or that the real one lacks, and can choose the wrong order."], "values": {"plasma_frequency_eV": 3.6, "rms_fermi_velocity_1e5_m_per_s": 4.71, "resistivity_times_mean_free_path_1e-16_ohm_m2": 19.5, "lowest_plasma_frequency_eV": 3.41, "highest_plasma_frequency_eV": 3.94, "resistivity_times_mean_free_path_along_best_axis_1e-16_ohm_m2": 15.6, "resistivity_times_mean_free_path_along_worst_axis_1e-16_ohm_m2": 22.2}, "structure": {"cell": {"a": 5.369, "c": 3.457}, "sites": [["Zr", "2c", "1/3", "2/3", 0], ["V", "1a", 0, 0, 0], ["B", "6k", 0.3262, 0, 0.5]], "relaxed_in": "r²SCAN", "starting_structure": "a guess, made by putting other elements into a known structure and scaling its cell"}, "ground_state": {"method": "r²SCAN", "program": "dft", "energy_above_hull_meV_per_atom": 71, "magnetic_order": "antiferromagnetic"}, "notes_on_the_results": {"notes": ["The plasma frequency is 3.41 eV in the ab plane and 3.94 along c, with a root mean square of 3.60. On their own k-mesh, these sums have 0.21 states per eV and atom at the Fermi level.", "The resistivity times λ is 22.2 × 10⁻¹⁶ Ω m² in the ab plane and 15.6 along c, with a harmonic mean of 19.5."]}, "run_times": {"this_property": ["r²SCAN single point with band energies, 27 runs (36 atoms, 504 k-points, spin-polarised): from 78 s (bands at 54 k-points) to 2.9 min (bands at 320 k-points) on 16 vCPUs (AMD EPYC), summing to 53 min.", "BoltzTraP2, band interpolation and Boltzmann transport, 5 runs (36 atoms, 18 bands): from 4 s (54 irreducible k-points) to 31 s (1,900 irreducible k-points) on 4 vCPUs (AMD EPYC), summing to 61 s.", "BoltzTraP2, band interpolation and Boltzmann transport (36 atoms, 18 bands, 5,211 irreducible k-points): 1.7 min on 32 vCPUs (Intel Xeon).", "Together these used 15 vCPU-hours."]}}